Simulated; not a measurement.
{"reaction": "MoBr4 + AlI3 → MoBr3I + AlBrI2", "what": "Exchange of ligands in the gas: Br on Mo changes places with I on the Al of AlI3.", "about": "One reaction of two uncharged molecules in the gas. The first is a precursor for atomic layer or chemical vapour deposition, a fragment of one or the product of its earlier exchanges, and the other a co-reactant, etchant, by-product or radical that it may meet. Such reactions run where doses overlap, and are only analogues of those on a surface. The reaction was listed by rule, so the same pair may react faster in another way, and its molecules may never have been made. Each is taken as a monomer, though some, such as BH3 and many of Al's, dimerise. Formulas show which atoms are joined, and no multiple bonds.", "method": {"program": "PySCF 2.15.1, in Gaussian basis sets with density fitting. Elements beyond Kr have scalar-relativistic core potentials, and lighter ones no relativity.", "search": "The learned potential OrbMol-v2 searched each molecule's shapes, conformers and spins. It sought the path from random guesses with the bonds half made, and by drawing the free molecules together, and followed each saddle down on both sides. Isomers of one complex are taken to interconvert freely.", "structures": "The lowest few forms of each molecule and the lowest path's saddles were relaxed in ωB97X-D3(BJ), in def2-TZVP with def2-SVP on C and H. So were that path's intermediates, and the reactants' complex and the deepest one where the potential binds them by over 34 kJ/mol, in one whole spin. That functional also gave the harmonic vibrations (by finite differences), the dipoles, the Mayer bond orders and the Hirshfeld charges, whose free atoms are spherical, spin-restricted Hartree–Fock ones.", "energies": "Single points on those structures in def2-TZVPD, with no counterpoise correction. ωB97M-V is the main method, and each molecule has the spin that is lowest in it. Open shells are unrestricted, and so is a singlet saddle, pair's complex or molecule with a partly filled d shell, where ωB97X-D3(BJ) finds that lower. Those states were tested for stability only in that functional, from which the others start. The d⁰ molecules of Cr, Ru and Os were tested too, unless a doubt says otherwise, but are taken as open shells only where all four functionals prefer that by 8 kJ/mol or more, since exact exchange favours it. Other singlet molecules are restricted and untested. r²SCAN has no exact exchange, and usually puts barriers too low. Spin–orbit coupling is left out, but for the levels of free O, OH and halogen atoms, which are from separate first-order PBE0 runs in our DFT code.", "CCSD(T)": "On restricted Hartree–Fock orbitals with a frozen core, in def2-TZVPP, plus MP2's change on going to def2-QZVPP. It isn't extrapolated to a complete basis. Transition metals' outer s and p shells, and the d shells of Ga to Br and In to I, are correlated in these valence bases with no counterpoise correction, which overbinds their saddles and complexes (by up to 26 kJ/mol, or 39%, in a few tests in MP2).", "thermal_terms": "Ideal gases at 1 bar, of rigid rotors with unscaled harmonic vibrations, each in one conformer. The entropy of modes under about 100 cm⁻¹ is damped by Grimme's formula. All the methods share these terms.", "rates": "Transition-state theory from the free reactants over each saddle, with Eckart's tunnelling. That is in series with their meeting, as hard spheres 5 Å across, and with the products' parting, by detailed balance with such a meeting (or for a single product, with its falling apart at kT/h). They're forward rates, in the limit of high pressure, with any complex in a steady state. An error of 10 kJ/mol changes one eightfold at 300 °C. The shared entropies' error can be tenfold too, and isn't in the spread."}, "known_errors": ["Against measurements on small molecules, ωB97M-V missed three of our five marks. Its reaction enthalpies are off by 7 kJ/mol on average (8%) in 27 cases with no transition metal, which passed, and by 20 (24%) in 14 with one, which missed. Its 16 rates of abstraction are off threefold on average, which passed. Its 12 other rates are off twentyfold, and their changes between like cases by 106%, which missed. The worst are its only two of transition metals: Ti(NMe2)4 with NH3 is ten million times too slow, for no known reason, and Fe(CO)4 with H2, which changes spin, 20,000 times too fast. Its 20 activation energies are off by 7 kJ/mol (42%), which missed. In that order CCSD(T), which lacks that Ti case, is off by 6%, 16%, elevenfold, eightfold and 21%. Four more cases have no calculated rate. Nearly all the rates are of silanes and germanes, and none is of Mo, W, Ru, Rh or Ir, nor of an exchange between centres, a silylation, an addition to an oxo or a transfer of O.", "In 47 random cases with a rate, most of them small, a separate search from other random starts gave one over ten times higher in 1 (2%), by 300,000 times, and over ten times lower in 2.", "DFT refines only the potential's lowest saddle for a stage, unless that fails. "], "molecules": {"MoBr4": {"spin": "triplet", "other_spins_over_it_kJ_mol": {"singlet, as one determinant that mixes spins (⟨S²⟩ is 1.00 in ωB97M-V), so the pure spin's gap can be twice this": {"ωB97M-V": 33.7, "PW6B95-D3(BJ)": 31.6, "PBE0-D3(BJ)": 34.6, "r²SCAN-D4": 41.5}}, "reacting_bonds": ["Mo–Br 2.36 Å, order 1.17"], "charges_e": ["Mo +0.49"], "dipole_D": 0.0, "symmetry_number": 12}, "AlI3": {"spin": "singlet", "reacting_bonds": ["Al–I 2.43 Å, order 1.29"], "charges_e": ["Al +0.35"], "dipole_D": 0.01, "symmetry_number": 6}, "MoBr3I": {"spin": "triplet", "other_spins_over_it_kJ_mol": {"singlet, as one determinant that mixes spins (⟨S²⟩ is 1.00 in ωB97M-V), so the pure spin's gap can be twice this": {"ωB97M-V": 33.6, "PW6B95-D3(BJ)": 31.3, "PBE0-D3(BJ)": 34.2, "r²SCAN-D4": 40.9}}, "reacting_bonds": ["Mo–I 2.54 Å, order 1.28"], "charges_e": ["Mo +0.45"], "dipole_D": 0.32, "symmetry_number": 3}, "AlBrI2": {"spin": "singlet", "reacting_bonds": ["Al–Br 2.23 Å, order 1.26"], "charges_e": ["Al +0.38"], "dipole_D": 0.42, "symmetry_number": 2}}, "reaction_enthalpy_at_298_K_kJ_mol": {"ωB97M-V": -8.8, "PW6B95-D3(BJ)": -10.6, "PBE0-D3(BJ)": -9.1, "r²SCAN-D4": -10.3, "CCSD(T)": -13.9, "range": "5.1 kJ/mol, 48% of their mean size", "signs": "agree"}, "of_which_zero_point_kJ_mol": 0.1, "reaction_entropy_at_298_K_J_mol_K": 19.5, "ωB97M-V_reaction_free_energy_at_1_bar_kJ_mol": {"100 °C": -16.1, "200 °C": -18.1, "300 °C": -20.1, "400 °C": -22.1}, "paths": [{"whole_spin": "triplet", "tries": 64, "path": "The lowest found. A lower one may exist.", "stages": [{"no_barrier": "On the potential the free reactants can fall together into an intermediate with both the old and the new bonds with no barrier. ωB97X-D3(BJ) single points at 20 places on that approach, from -16 to -121 kJ/mol over those molecules in their lowest spins, show none over 4 kJ/mol, though one between two of them wouldn't show, and that functional and basis tend to bind more than ωB97M-V does."}, {"no_barrier": "On the potential the free products can fall together into an intermediate with both the old and the new bonds with no barrier. ωB97X-D3(BJ) single points at 21 places on that approach, from +7 to -116 kJ/mol over those molecules in their lowest spins, show none over 4 kJ/mol, though one between two of them wouldn't show, and that functional and basis tend to bind more than ωB97M-V does."}], "lowest_complexes_found": [{"what": "the products' complex", "enthalpy_over_the_free_reactants_at_298_K_kJ_mol": {"ωB97M-V": -80.7, "PW6B95-D3(BJ)": -90.6, "PBE0-D3(BJ)": -86.9, "r²SCAN-D4": -68.3, "range": "22.3 kJ/mol, 27% of their mean size", "signs": "agree"}, "entropy_at_298_K_J_mol_K": -170.2, "parting": ["Mo–Br 2.68 Å, order 0.57", "Al–I 4.46 Å, order 0.00"], "forming": ["Mo–I 2.52 Å, order 1.39", "Al–Br 2.34 Å, order 0.79"], "other_bonds_between_the_two": ["Br–Al 2.43 Å, order 0.61"], "charge_on_the_first_reactants_atoms_e": 0.07, "spin_on_them": 1.92}, {"what": "an intermediate with both the old and the new bonds", "enthalpy_over_the_free_reactants_at_298_K_kJ_mol": {"ωB97M-V": -74.2, "PW6B95-D3(BJ)": -83.9, "PBE0-D3(BJ)": -81.3, "r²SCAN-D4": -60.7, "range": "23.2 kJ/mol, 31% of their mean size", "signs": "agree"}, "entropy_at_298_K_J_mol_K": -168.2, "parting": ["Mo–Br 2.69 Å, order 0.55", "Al–I 2.63 Å, order 0.61"], "forming": ["Mo–I 2.65 Å, order 0.92", "Al–Br 2.34 Å, order 0.80"], "charge_on_the_first_reactants_atoms_e": -0.02, "spin_on_them": 1.97}]}], "rates": {"no_saddle": "The methods enter only by the reaction's free energy, so their agreement says nothing of the rate's error.", "°C": [100, 200, 300, 400], "log10_rate_constant_cm3_per_molecule_and_s": {"hard spheres": [-9.8, -9.8, -9.7, -9.7]}, "ωB97M-V_log10_chance_per_collision": [0.0, 0.0, 0.0, 0.0], "ωB97M-V_limited_at_300_°C_by": "the reactants' meeting, so this is only a ceiling, and the need to line up can make the real rate far lower"}, "run_times": ["search over shapes, conformers and spins, with the learned potential OrbMol-v2, 4 runs (4 to 5 atoms): 13 to 18 s each on 4 vCPUs (AMD EPYC, Intel Xeon).", "ωB97X-D3(BJ) relaxations and vibrations, and single points in four functionals, in PySCF, 2 runs (5 atoms): 4,558 to 6,673 s each on 16 vCPUs (Intel Xeon).", "ωB97X-D3(BJ) relaxations and vibrations, and single points in four functionals, in PySCF, 2 runs (4 atoms): 116 to 127 s each on 8 vCPUs (AMD EPYC).", "search for a reaction's path, with the learned potential OrbMol-v2 (9 atoms): 168 s on 16 vCPUs (AMD EPYC).", "ωB97X-D3(BJ) single points along a path, in PySCF, 2 runs (9 atoms): 5,437 to 5,891 s each on 16 vCPUs (Intel Xeon).", "ωB97X-D3(BJ) relaxation of a complex, its vibrations, and single points in four functionals, in PySCF, 2 runs (9 atoms): 5,118 to 5,322 s each on 16 vCPUs (AMD EPYC).", "CCSD(T) in a triple-zeta basis, and MP2 in that and a quadruple-zeta one, in PySCF, 2 runs (5 atoms): 3,244 to 6,309 s each on 32 vCPUs (AMD EPYC, Intel Xeon).", "CCSD(T) in a triple-zeta basis, and MP2 in that and a quadruple-zeta one, in PySCF, 2 runs (4 atoms): 284 to 289 s each on 8 vCPUs (AMD EPYC)."]}